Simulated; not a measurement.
{"material": "P-6m2 MoP(10-10) on I4₁/amd GdVO₄(110)", "family": "metals on semiconductors and insulators", "design": {"substrate": "GdVO4", "film": "MoP", "fit": 1}, "method": "One abrupt interface between two stoichiometric slabs in vacuum, at 0 K, with the film strained to the substrate. Indices are on the axes of each space group's standard setting. Each crystal was relaxed beforehand in r²SCAN+rVV10 in VASP. The learned potential PET-MAD ranked its faces and endings, and with D3 chose the arrangement, and but for magnetic metals and some other magnets set the film's thinning and inner displacements and each slab's far face, which DFT holds as they are. r²SCAN+rVV10 in our DFT code (PAW, 480 eV, dipole correction) relaxed up to 6 Å on each side of the interface, and the same atoms of each slab alone, for up to three pairs of endings. The values are those of the pair with the highest work of separation less the cost of its two cuts, which is the potential's less what the bare slabs gain in DFT. Band edges are those of the unstrained bulk crystals in HSE06, plus any spin–orbit shift from r²SCAN in VASP, lined up by the atoms' potentials in each slab's middle, and followed to the interface along any field there.", "check_against_measurements": {"summary": "The barriers were compared with published measurements on 249 pairs, whatever face was measured and with a pair's two barriers related by its measured gap, and were 0.45 eV off for electrons and 0.53 for holes (root mean square), with the largest misses on wide gaps. Their differences between two substrates under one metal beat predicting none, though for electrons only narrowly without the gaps of over 5 eV, but those between two metals on one substrate didn't: they were 0.44 eV off against 0.38, though 70% of those measured at 0.2 eV or more had the right sign. The works were compared with those of 62 pairs, mostly from liquid drops on ceramics or glass and then raised by 28% (the median by which the solid metals' calculated surface energies exceed their liquids' measured surface tensions), and were 0.76 J/m² too high on average, most of all on nitrides, SiC and diamond, and their differences were worse than predicting none (1.04 against 0.54 J/m²). The dipole is unchecked. Where two metals' barriers were calculated to differ by 0.65 eV or more, the measured difference was typically a third of that, so a ranking of metals is the calculation's, and may not hold in real contacts. The 25 electron barriers that were calculated at 0.6 eV or less, with 1.5 eV or more for holes, were 0.5 eV too low on average. About a fifth of the library was added after this comparison: most of its magnets, ordered alloys and semimetals, every crystal of over 24 atoms, and those with Pr, Nd or a noble gas. Eleven electron barriers with those metals, seven of them Cr's, were then 0.77 eV off, or 0.43 without Cr on BN, which was 2.2 eV too low. Three more were stopped unfinished.", "properties": {"electron barrier": {"bar": "missed, with an error in a change of substrate of 0.63 eV, against a bar of 0.40 and 1.31 for predicting no change", "least_change_taken_as_resolved": "0.65 eV"}, "hole barrier": {"bar": "missed, with an error in a change of substrate of 0.80 eV, against a bar of 0.40 and 1.71 for predicting no change", "least_change_taken_as_resolved": "0.8 eV"}}, "failed": {"a barrier's change between two metals on one substrate": "an error of 0.44 eV, against a bar of 0.40 and 0.38 for predicting no change", "work of separation": "an error in a change of 1.04 J/m², against a bar of 0.45 and 0.54 for predicting no change"}}, "known_limit": "Against measurements of liquid metals on crystals with a gap, this method's works of separation did worse than predicting no change. They are those of ideal, clean faces, and can be many times the measured ones, above all on diamond, SiC and nitrides. Where our DFT code holds a lanthanide's 4f shell in the core, it uses pslibrary's PAW files with an added f projector. That projector was set by agreement with VASP, so a repeat in VASP isn't wholly independent.", "warnings": ["The 4f electrons of Gd are held in the core, as for a trivalent atom, by pslibrary's PAW files with an added f projector that was set by agreement with VASP.", "Nothing tests how far the two crystals would react in time, or whether this interface could be grown. Other faces, endings or oxygen contents can give very different values."], "caution": "Some of these results are doubtful; see the notes after them.", "substrate": {"formula": "GdVO4", "space_group": "I4_1/amd", "lattice_lengths_A": [7.159, 7.159, 6.317], "face": "(110)", "cells_in_the_ending": 1, "outer_planes_before_relaxing": "O₂, GdV at 0.9 Å, O₂ at 1.9 Å, O₂ at 2.5 Å", "on_the_relaxed_bare_face": "each element's outermost atom lies at a depth of 0.0 Å for O, 0.9 Å for V and 1.1 Å for Gd", "hse06_gap_eV": 4.46, "r2scan_rvv10_gap_without_spin_orbit_coupling_eV": 3.31, "spin_orbit_coupling_included": true, "bare_ionisation_energy_eV": 8.73, "bare_electron_affinity_eV": 4.27}, "film": {"formula": "MoP", "space_group": "P-6m2", "lattice_lengths_A": [3.229, 3.229, 3.18], "face": "(10-10)", "cells_in_the_ending": 1, "outer_planes_before_relaxing": "P, Mo at 0.9 Å, P at 2.8 Å", "on_the_relaxed_bare_face": "each element's outermost atom lies at a depth of 0.0 Å for P and 1.0 Å for Mo", "note": "The lattice lengths are the unstrained crystal's, and the bare levels the strained film's.", "bare_work_function_eV": 5.43}, "fit": "6 cells of MoP(10-10) on 2 of GdVO₄(110), with [0001] along [001], in 64.0 Å² and 156 atoms; the film is strained by +4.5% and −0.7% in the plane and −0.8% along its normal", "values": {"electron_barrier_eV": 0.49, "hole_barrier_eV": 3.97, "work_of_separation_J_per_m2": 0.58, "shortest_distance_across_A": 1.65, "interface_dipole_eV": 0.67}, "standard_errors": {"electron_barrier_eV": 0.2, "hole_barrier_eV": 0.2, "interface_dipole_eV": 0.2}, "definitions": {"electron_barrier_eV": "The substrate's conduction edge less the Fermi level.", "hole_barrier_eV": "The Fermi level less the substrate's valence edge.", "work_of_separation_J_per_m2": "The energy to part the interface into two relaxed slabs, with the film still strained.", "shortest_distance_across_A": "The shortest distance between an atom of the substrate and one of the film.", "interface_dipole_eV": "How far joining raises the film's levels against the substrate's, from where a common vacuum level puts them.", "standard_errors": "Rough allowances for tied endings, a field in a slab, charge in r²SCAN's bands or a semimetal's gap on the k-mesh. They aren't statistical, and leave out the method's own error."}, "search": ["the learned potential PET-MAD, with D3's dispersion, relaxed 32 placings, and has a work of separation of 0.87 J/m² for this one", "GdVO₄ ends, before relaxing and in one cell of its face, in O₂, GdV at 0.9 Å, O₂ at 1.9 Å, O₂ at 2.5 Å", "MoP ends, before relaxing and in one cell of its face, in P, Mo at 0.9 Å, P at 2.8 Å", "the potential has no spin, and was given Y in place of Gd"], "other_endings": [], "bonding": "shortest distance across 1.65 Å (P–O, the film's atom first); contacts within 1.17 times their covalent radii and 0.7 Å of both atoms' shortest: P–O 3.1 per nm² at 1.65–1.68 Å, P–V 1.6 per nm² at 2.90 Å, P–Gd 3.1 per nm² at 3.02–3.30 Å, Mo–Gd 1.6 per nm² at 3.81 Å", "structure": {"cell_A": [[3.344, 5.359, 0.0], [-8.589, 5.359, 0.0], [0.0, 0.0, 46.08]], "symbols": "O O Gd V O O O O Gd V O O O O Gd V O O O O Gd V O O O O Gd V O O O O Gd V O O O O Gd V O O O O Gd V O O O O Gd V O O O O Gd V O O O O Gd V O O O O Gd V O O O O Gd V O O O O Gd V O O O O Gd V O O O O Gd V O O Mo P Mo P Mo P Mo P Mo P Mo P Mo P Mo P Mo P Mo P Mo P Mo P Mo P Mo P Mo P Mo P Mo P Mo P Mo P Mo P Mo P Mo P Mo P Mo P Mo P Mo P Mo P Mo P Mo P Mo P", "substrate_atoms": 96, "positions_from_the_learned_potential_A": [[-3.95, 6.59, 6.53], [-1.29, 4.13, 6.53], [-5.61, 5.36, 7.62], [-1.31, 2.68, 7.4], [-5.37, 7.67, 8.34], [0.12, 3.05, 8.35], [-7.21, 5.78, 9.09], [1.96, 4.94, 9.1], [1.67, 2.68, 9.96], [-0.0, 0.0, 10.01], [-0.2, 1.41, 10.93], [-5.05, 9.3, 10.92], [0.55, 3.94, 11.56], [-5.8, 6.78, 11.55], [-1.31, 2.68, 12.48], [-5.61, 5.36, 12.48], [-1.01, 4.93, 13.41], [-4.24, 5.79, 13.41], [-5.55, 8.47, 14.08], [0.3, 2.25, 14.08], [0.0, 0.0, 15.01], [-6.92, 8.04, 15.01], [1.46, 4.1, 15.94], [-6.71, 6.62, 15.94], [-3.72, 6.62, 16.61], [-1.52, 4.1, 16.61], [-5.61, 5.36, 17.54], [-1.31, 2.68, 17.54], [-5.3, 7.6, 18.47], [0.06, 3.11, 18.47], [-7.22, 5.79, 19.14], [1.98, 4.93, 19.14], [1.67, 2.68, 20.08], [3.34, 5.36, 20.08], [-0.18, 1.43, 21.0], [-5.06, 9.3, 21.03], [0.59, 3.93, 21.65], [-5.84, 6.77, 21.73], [-1.25, 2.68, 22.54], [-5.65, 5.35, 22.65], [-0.99, 4.93, 23.46], [-4.29, 5.82, 23.61], [-5.55, 8.38, 24.34], [0.32, 2.11, 24.25], [3.19, 5.3, 24.95], [1.62, 2.7, 25.26], [1.18, 4.26, 25.59], [-7.07, 6.24, 26.18], [-1.33, 1.23, 6.53], [-3.91, 9.49, 6.53], [0.36, 5.36, 7.62], [-3.93, 8.04, 7.4], [-2.75, 2.31, 8.34], [-2.5, 8.41, 8.35], [-1.24, 5.78, 9.09], [-4.01, 4.94, 9.1], [-4.29, 2.68, 9.96], [-2.62, 5.36, 10.01], [-2.82, 6.77, 10.93], [-2.42, 3.94, 10.92], [-5.41, 3.94, 11.56], [0.17, 6.78, 11.55], [-3.93, 8.04, 12.48], [0.36, 5.36, 12.48], [-6.97, 4.93, 13.41], [1.73, 5.79, 13.41], [-2.93, 3.11, 14.08], [-2.32, 7.6, 14.08], [-2.62, 5.36, 15.01], [-4.29, 2.68, 15.01], [-4.51, 4.1, 15.94], [-0.74, 6.62, 15.94], [-1.1, 1.26, 16.61], [-4.15, 9.46, 16.61], [0.36, 5.36, 17.54], [-3.93, 8.04, 17.54], [-2.68, 2.25, 18.47], [-2.57, 8.47, 18.47], [-1.26, 5.79, 19.14], [-3.99, 4.93, 19.14], [-0.95, 8.04, 20.08], [-2.62, 5.36, 20.08], [-2.82, 6.77, 21.04], [-2.41, 3.93, 21.0], [-5.4, 3.96, 21.72], [0.15, 6.78, 21.61], [-3.98, 8.03, 22.56], [0.37, 5.38, 22.52], [-7.04, 4.86, 23.53], [1.75, 5.87, 23.4], [-2.93, 3.27, 24.01], [-2.35, 7.65, 24.2], [-2.54, 5.45, 24.94], [-4.21, 2.69, 24.98], [-4.2, 4.12, 26.14], [-0.48, 6.6, 25.62], [0.89, 2.77, 39.55], [0.29, 5.0, 38.92], [-0.55, 3.66, 37.0], [-1.14, 5.89, 36.1], [0.88, 2.77, 34.23], [0.29, 5.0, 33.32], [-0.55, 3.66, 31.47], [-1.15, 5.89, 30.56], [-1.96, 4.55, 28.74], [0.29, 4.99, 27.91], [-4.84, 6.34, 39.55], [-5.43, 8.57, 38.92], [-6.27, 7.23, 37.0], [1.72, 4.11, 36.1], [-4.84, 6.34, 34.23], [-5.44, 8.57, 33.32], [-6.27, 7.24, 31.46], [1.73, 4.12, 30.59], [0.86, 2.79, 28.8], [-5.5, 8.55, 27.68], [-1.98, 4.55, 39.55], [-2.57, 6.79, 38.92], [-3.41, 5.45, 37.0], [-4.01, 7.68, 36.1], [-1.98, 4.56, 34.23], [-2.58, 6.79, 33.32], [-3.42, 5.45, 31.46], [-4.01, 7.69, 30.56], [-4.84, 6.35, 28.77], [-2.63, 6.77, 27.69], [2.56, 5.45, 39.55], [-1.38, 2.32, 38.92], [1.13, 6.34, 37.0], [-2.82, 3.21, 36.1], [2.55, 5.45, 34.23], [-1.39, 2.32, 33.32], [1.12, 6.35, 31.47], [-2.82, 3.21, 30.55], [-0.29, 7.21, 28.75], [-1.36, 2.3, 27.68], [-3.17, 9.02, 39.55], [-7.11, 5.89, 38.92], [-4.6, 9.91, 37.0], [0.05, 1.43, 36.1], [-3.17, 9.02, 34.23], [-7.11, 5.89, 33.32], [-4.6, 9.91, 31.46], [0.04, 1.42, 30.59], [2.55, 5.45, 28.75], [-7.07, 5.97, 27.8], [-0.3, 7.23, 39.55], [-4.24, 4.11, 38.92], [-1.74, 8.13, 37.0], [-5.68, 5.0, 36.1], [-0.31, 7.24, 34.23], [-4.25, 4.11, 33.32], [-1.74, 8.13, 31.46], [-5.69, 4.99, 30.56], [-3.21, 9.03, 28.72], [-4.27, 4.11, 27.83]], "relaxed_positions_A": [[-3.95, 6.59, 6.53], [-1.29, 4.13, 6.53], [-5.61, 5.36, 7.62], [-1.31, 2.68, 7.4], [-5.37, 7.67, 8.34], [0.12, 3.05, 8.35], [-7.21, 5.78, 9.09], [1.96, 4.94, 9.1], [1.67, 2.68, 9.96], [-0.0, 0.0, 10.01], [-0.2, 1.41, 10.93], [-5.05, 9.3, 10.92], [0.55, 3.94, 11.56], [-5.8, 6.78, 11.55], [-1.31, 2.68, 12.48], [-5.61, 5.36, 12.48], [-1.01, 4.93, 13.41], [-4.24, 5.79, 13.41], [-5.55, 8.47, 14.08], [0.3, 2.25, 14.08], [0.0, 0.0, 15.01], [-6.92, 8.04, 15.01], [1.46, 4.1, 15.94], [-6.71, 6.62, 15.94], [-3.72, 6.62, 16.61], [-1.52, 4.1, 16.61], [-5.61, 5.36, 17.54], [-1.31, 2.68, 17.54], [-5.3, 7.6, 18.47], [0.06, 3.11, 18.47], [-7.22, 5.79, 19.14], [1.98, 4.93, 19.14], [1.67, 2.68, 20.08], [3.34, 5.36, 20.08], [-0.21, 1.43, 20.98], [-5.05, 9.3, 21.02], [0.59, 3.93, 21.66], [-5.85, 6.76, 21.73], [-1.25, 2.68, 22.6], [-5.64, 5.34, 22.67], [-0.98, 4.91, 23.49], [-4.28, 5.79, 23.62], [-5.53, 8.33, 24.37], [0.33, 2.05, 24.25], [3.19, 5.25, 25.05], [1.62, 2.65, 25.26], [1.16, 4.21, 25.53], [-7.04, 6.27, 26.23], [-1.33, 1.23, 6.53], [-3.91, 9.49, 6.53], [0.36, 5.36, 7.62], [-3.93, 8.04, 7.4], [-2.75, 2.31, 8.34], [-2.5, 8.41, 8.35], [-1.24, 5.78, 9.09], [-4.01, 4.94, 9.1], [-4.29, 2.68, 9.96], [-2.62, 5.36, 10.01], [-2.82, 6.77, 10.93], [-2.42, 3.94, 10.92], [-5.41, 3.94, 11.56], [0.17, 6.78, 11.55], [-3.93, 8.04, 12.48], [0.36, 5.36, 12.48], [-6.97, 4.93, 13.41], [1.73, 5.79, 13.41], [-2.93, 3.11, 14.08], [-2.32, 7.6, 14.08], [-2.62, 5.36, 15.01], [-4.29, 2.68, 15.01], [-4.51, 4.1, 15.94], [-0.74, 6.62, 15.94], [-1.1, 1.26, 16.61], [-4.15, 9.46, 16.61], [0.36, 5.36, 17.54], [-3.93, 8.04, 17.54], [-2.68, 2.25, 18.47], [-2.57, 8.47, 18.47], [-1.26, 5.79, 19.14], [-3.99, 4.93, 19.14], [-0.95, 8.04, 20.08], [-2.62, 5.36, 20.08], [-2.83, 6.77, 21.03], [-2.4, 3.94, 20.99], [-5.4, 3.95, 21.72], [0.15, 6.78, 21.64], [-3.97, 8.02, 22.62], [0.37, 5.37, 22.55], [-7.02, 4.85, 23.57], [1.76, 5.83, 23.42], [-2.95, 3.28, 24.06], [-2.35, 7.63, 24.24], [-2.52, 5.43, 25.04], [-4.22, 2.69, 25.03], [-4.21, 4.1, 26.22], [-0.46, 6.59, 25.64], [0.86, 2.82, 39.61], [0.26, 5.06, 38.98], [-0.57, 3.72, 37.06], [-1.17, 5.95, 36.16], [0.85, 2.83, 34.29], [0.26, 5.06, 33.38], [-0.58, 3.71, 31.52], [-1.18, 5.96, 30.64], [-1.98, 4.6, 28.81], [0.26, 5.04, 27.91], [-4.87, 6.4, 39.61], [-5.46, 8.63, 38.98], [-6.3, 7.29, 37.06], [1.69, 4.16, 36.16], [-4.87, 6.4, 34.29], [-5.47, 8.63, 33.38], [-6.3, 7.29, 31.52], [1.71, 4.17, 30.65], [0.83, 2.86, 28.83], [-5.51, 8.64, 27.68], [-2.0, 4.61, 39.61], [-2.6, 6.84, 38.98], [-3.44, 5.5, 37.06], [-4.03, 7.73, 36.16], [-2.01, 4.61, 34.29], [-2.6, 6.84, 33.38], [-3.44, 5.51, 31.51], [-4.04, 7.74, 30.63], [-4.86, 6.42, 28.79], [-2.64, 6.81, 27.73], [2.53, 5.5, 39.61], [-1.41, 2.38, 38.98], [1.1, 6.4, 37.06], [-2.84, 3.27, 36.16], [2.53, 5.5, 34.29], [-1.41, 2.38, 33.38], [1.09, 6.4, 31.52], [-2.85, 3.26, 30.63], [-0.31, 7.27, 28.8], [-1.38, 2.37, 27.73], [-3.19, 9.08, 39.61], [-7.13, 5.95, 38.98], [-4.63, 9.97, 37.06], [0.02, 1.48, 36.16], [-3.2, 9.08, 34.29], [-7.14, 5.95, 33.38], [-4.63, 9.97, 31.52], [0.02, 1.48, 30.64], [2.53, 5.51, 28.79], [-7.12, 6.01, 27.86], [-0.33, 7.29, 39.61], [-4.27, 4.16, 38.98], [-1.76, 8.18, 37.06], [-5.71, 5.06, 36.16], [-0.34, 7.29, 34.29], [-4.28, 4.16, 33.38], [-1.77, 8.18, 31.51], [-5.71, 5.05, 30.61], [-3.23, 9.08, 28.76], [-4.29, 4.15, 27.9]], "largest_force_eV_per_A": 0.038}, "notes_on_the_results": {"warnings": ["The Fermi level has reached r²SCAN's own conduction band, whose carriers hold it back, so the barriers are less sure. The edges are read just behind the relaxed atoms."]}, "run_times": ["structure search with the learned potential PET-MAD and D3 (156 atoms): 222 s on 16 vCPUs (AMD EPYC).", "r²SCAN+rVV10 potentials and edges of a bulk crystal in our DFT code (12 atoms): 6 s on 16 vCPUs (AMD EPYC).", "HSE06 band edges of a bulk crystal in our DFT code (12 atoms): 31 s on 16 vCPUs (AMD EPYC).", "r²SCAN+rVV10 relaxation of a slab in our DFT code, 2 runs (96 to 156 atoms): 846 to 5,461 s each on 16 vCPUs (Intel Xeon).", "r²SCAN+rVV10 single point of a slab in our DFT code (156 atoms): 941 s on 60 vCPUs (Intel Xeon).", "r²SCAN+rVV10 single point of a slab in our DFT code (96 atoms): 484 s on 16 vCPUs (Intel Xeon).", "r²SCAN+rVV10 relaxation of a slab in our DFT code (60 atoms): 286 s on 16 vCPUs (Intel Xeon).", "r²SCAN+rVV10 single point of a slab in our DFT code (60 atoms): 87 s on 16 vCPUs (Intel Xeon)."]}